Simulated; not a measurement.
{"series": "Thermal ALD from Rh(C2H4)2Cp and O2", "what_changes": "the film or its face", "about": "These values are gathered from the members' own records, and the series may have further members that aren't given here. A pair of members is compared in the methods that have both. The methods disagree on it if two put it in opposite orders, each by more than any stated margin, and it's otherwise too close to tell if one is within that margin. Signs are counted likewise. A percentage is null where the mean size is within the margin. Agreement between methods doesn't show that they're right.", "quantities": [{"quantity": "the lowest temperature at which the film grows, limited or not, in K", "methods_and_checks": ["Our own mean-field simulations of thermal ALD on one face of the film, every 25 °C from 50 to 650 °C, with rate constants from plane-wave DFT: rev-vdW-DF2's structures and vibrations, and each functional's single points. Doses are 10 Pa of the precursor for 2 s and 100 Pa of each co-reactant for 10 s. optB88-vdW is close kin to rev-vdW-DF2, and RPBE has no dispersion, which can give a molecule a false barrier to landing. The model has only the film's own surface and buries free carbon only where a quantity says so, so it can miss the decomposition that ends a real window. It assumes that by-products never return, so that an uphill cycle can run, that a dose of Si or B limits itself, and that just one layer of a compound film can react in a cycle, and mixes freely. It also assumes that H and a co-reactant's own species don't crowd the precursor's, though in DFT's layers they do. Many windows rest on that, so a note gives rev-vdW-DF2's value with shared crowding where it differs. Each cycle has its own list of steps, whose choice can change a carbon-bearing precursor's growth hundreds of times, and decide whether there is any. A full layer can jam, since a step's products need their whole size in it, which can give a false lack of growth. Growth can be very sensitive to those sizes: making one residue 7% smaller cut one cycle's a hundredfold, and giving fragments that differ only in H their own sizes, in place of one, moved some onsets by over 200 K, in several functionals alike. Growth counts as the film's where it's near its composition, the precursor doesn't go on depositing with its residues, and no one foreign solid stays favoured, with over one atom a nm² of its foreign elements on the face, through all the doses (in unlimited growth, the precursor's) of the last cycle, or of most of the last ones where they swing. One usually is after some dose, so a real film may be impure. Growth doesn't count as self-limited where a longer dose of the precursor, or of a co-reactant with Al or Zn, was found to raise the deposit steeply, to several layers. All four functionals put every checked deposition from a halide, a carbonyl or RuO4 too far uphill, by about half of its enthalpy's mean size, so a lack of growth, or etching, may be false even where they agree. This model missed our pass mark against published processes (70% of each outcome right, and temperatures within 50 K, better than guessing their median and 75% in order). So did an earlier version, whose cases guided its changes. It ran at its own doses, on flat faces, and is fitted to no case, but wasn't built blind to any. Growth counted, self-limited or not, at any temperature that the paper tried, unless one foreign solid stayed favoured. The figures are rev-vdW-DF2's. Its new cases are too few for a pass. Of 6 processes that grew the metal, it grew it in 3, but all of those are just old cases with one more dose. In 6 that grew an oxide or a nitride, it grew no metal, but nothing else either. For 7 precursors, its temperatures of decomposition were a mean 219 K from the published ones (42% of the absolute temperature; +162 K with its sign), or 120 K (23%; +40 K) if their carbon can become graphite, against 85 K for guessing their median. Many of the published ones are only upper bounds, and one is disputed. On the old cases, which are no test of the changes, it grew the metal in 19 of the 24 that did (RPBE in 4, and rev-vdW-DF2 in 2 if every adsorbate crowds every other), and wrongly in 3 of the 11 that didn't. It was off by 78 K (16%; +58 K) in 18 lowest reported temperatures of growth, against 47 K for guessing, and by 267 K (50%; +255 K) in 8 of decomposition, or 126 K (24%; +37 K) with graphite, against 86 K. Temperatures outside 50 to 650 °C count as those ends, and without graphite 9 of the 15 precursors didn't decompose below 650 °C. Most of the processes that grew the metal burn the ligands of Ru, Rh or Ir, and none confirms the model's growth from a chloride, or of a silicide or an aluminide. The model also missed our pass mark on published processes for Co, Cu, Ni, Pt, W and four nitrides, with no silicide or aluminide among them. They were listed beforehand, but the model was then changed after runs on closely related cycles, and a few weren't calculated. In rev-vdW-DF2 it grew the metal in 13 of 15 that did (7 if every adsorbate crowds every other, and 4 in RPBE), though two of those were only a Cu precursor's own decomposition. The count stayed at 13 until more of nitrogen's steps were added, which made it 14, but that came after these results had been seen, so the gain is no test. It grew the metal in just 2 of 12 more that had been set aside as poorer tests. It grew a conducting nitride in 2 of 10 that did, and only from 450 °C. Of 28 that gave an oxide, another nitride or nothing, it wrongly grew the conductor in 11 (4 with that crowding), and nothing in 14. With O₂ or O₃ as the only co-reactant, all 12 processes of Co, Cu, Ni and W really gave oxides, but it gave the metal in 7. It was off by a mean 122 K (23% of the absolute temperature; +89 K with its sign) in 11 lowest reported temperatures of growth, most of all on the nitrides, against 79 K for guessing their median. In 11 temperatures of decomposition, many only bounds and none on Cu or Ni, it was off by 264 K (51%; +264 K), or 135 K (26%; +84 K) with graphite, against 66 K. Those figures count as 650 °C the 2 that didn't grow below that, and the 7 that didn't decompose (1 with graphite)."], "members": [{"member": "Rh(100)", "note": "With shared crowding, 648 K. At 275 °C rev-vdW-DF2 favours solid C after Rh(C2H4)2Cp, by 0.68 eV an atom; and RhO2 after O2, by 0.46 eV an atom. The model keeps such atoms on top, for another dose to remove, so a real film may be less pure, or that solid. As the precursor lands, a ligand already lets go of much of its hold on the metal, so its binding includes that, and its first barriers aren't those of the whole molecule. Whether a search finds such a form is partly chance, and can make similar precursors' binding differ by over 2 eV. The precursor's carbon has no sink in the model's main runs, so any that stays shuts the face, and limits the growth by assumption. A lack of deposition by the precursor alone, or a window's upper end, is therefore no sign that it's stable. In the other limit, if its carbon can also become graphite with no barrier, which may be too easy, the precursor alone first goes on depositing at 225 °C in rev-vdW-DF2. Only bare C atoms and chains become graphite, so any other fragments can jam the face, and delay that by over 100 K. RhO2 leaves as fast as its vapour pressure in the model allows at 350 to 425 °C in RPBE. That rate is an upper bound, and the pressure can be several powers of ten off, so any etching, onset or end of growth there is unsure. Near or below the simulated amounts of O*, DFT's layers rebuild the face or react, so their saturation is unsure, and a real face may go on reacting.", "rev-vdW-DF2": 398.0, "r²SCAN+rVV10": 423.0, "optB88-vdW": 423.0, "RPBE": 423.0}, {"member": "Rh(111)", "note": "None up to 923 K in RPBE. With shared crowding, 673 K. The cycles already deposit from 373 K in rev-vdW-DF2 (solid C), 448 K in r²SCAN+rVV10 (solid C) and 373 K in optB88-vdW (solid C), and only the favouring of that solid keeps this from counting. How much of it would form wasn't calculated. At 275 °C rev-vdW-DF2 favours solid C after Rh(C2H4)2Cp, by 0.69 eV an atom; and RhO2 after O2, by 0.39 eV an atom. The model keeps such atoms on top, for another dose to remove, so a real film may be less pure, or that solid. The precursor's carbon has no sink in the model's main runs, so any that stays shuts the face, and limits the growth by assumption. A lack of deposition by the precursor alone, or a window's upper end, is therefore no sign that it's stable. In the other limit, if its carbon can also become graphite with no barrier, which may be too easy, the precursor alone first goes on depositing at 350 °C in rev-vdW-DF2. Only bare C atoms and chains become graphite, so any other fragments can jam the face, and delay that by over 100 K. RhO2 leaves as fast as its vapour pressure in the model allows at 350 to 400 °C in RPBE. That rate is an upper bound, and the pressure can be several powers of ten off, so any etching, onset or end of growth there is unsure. Up to 400 °C the film is etched as RhO2 in only some functionals (375 to 400 °C in RPBE), so that may be their error. At 375 °C that gas's vapour pressure is about 1e-17 Pa in rev-vdW-DF2, 1e-23 Pa in r²SCAN+rVV10, 1e-18 Pa in optB88-vdW and 1e-5 Pa in RPBE.", "rev-vdW-DF2": 423.0, "r²SCAN+rVV10": 498.0, "optB88-vdW": 423.0}, {"member": "Rh(211)", "note": "With shared crowding, 673 K. The cycles already deposit from 423 K in rev-vdW-DF2 (solid RhO2), 448 K in r²SCAN+rVV10 (solid Rh2O3) and 448 K in optB88-vdW (solid RhO2), and only the favouring of that solid keeps this from counting. How much of it would form wasn't calculated. At 300 °C rev-vdW-DF2 favours solid C after Rh(C2H4)2Cp, by 0.97 eV an atom; and RhO2 after O2, by 0.44 eV an atom. The model keeps such atoms on top, for another dose to remove, so a real film may be less pure, or that solid. In the model all sites are alike, and each fragment and top has the best place that was found, so on this face every site can act as the step's edge, and the terraces have no paths of their own. As the precursor lands, a ligand already lets go of much of its hold on the metal, so its binding includes that, and its first barriers aren't those of the whole molecule. Whether a search finds such a form is partly chance, and can make similar precursors' binding differ by over 2 eV. The precursor's carbon has no sink in the model's main runs, so any that stays shuts the face, and limits the growth by assumption. A lack of deposition by the precursor alone, or a window's upper end, is therefore no sign that it's stable. In the other limit, if its carbon can also become graphite with no barrier, which may be too easy, the precursor alone first goes on depositing at 325 °C in rev-vdW-DF2. Only bare C atoms and chains become graphite, so any other fragments can jam the face, and delay that by over 100 K. RhO2 leaves as fast as its vapour pressure in the model allows at 350 to 425 °C in RPBE. That rate is an upper bound, and the pressure can be several powers of ten off, so any etching, onset or end of growth there is unsure. At 200 °C in r²SCAN+rVV10; 175 °C in optB88-vdW the cycles don't settle, but swing, and their mean is given. Such swings need the model's uniform layer, and may not be real. Up to 400 °C the film is etched as RhO2 in only some functionals (400 °C in RPBE), so that may be their error. At 400 °C that gas's vapour pressure is about 1e-16 Pa in rev-vdW-DF2, 1e-21 Pa in r²SCAN+rVV10, 1e-17 Pa in optB88-vdW and 1e-4 Pa in RPBE. In rev-vdW-DF2 at 75 and 325 to 650 °C the cycles leave over 1.5 units of adsorbed oxide on each nm². It's crowded by its footprint, a rough rule on which the growth can depend strongly. Near or below the simulated amounts of O*, DFT's layers rebuild the face or react, so their saturation is unsure, and a real face may go on reacting.", "rev-vdW-DF2": 473.0, "r²SCAN+rVV10": 473.0, "optB88-vdW": 473.0, "RPBE": 448.0}], "agreement": {"margin": 25.0, "all methods but RPBE": {"on_each_member's_sign": {"agree": 3, "disagree": 0}, "on_each_pair's_order": {"agree": 1, "disagree": 0, "too_close_to_tell": 2}}, "all methods": {"on_each_member's_sign": {"agree": 3, "disagree": 0}, "on_each_pair's_order": {"agree": 0, "disagree": 0, "too_close_to_tell": 3}}, "r²SCAN+rVV10 against rev-vdW-DF2": {"on_each_member's_sign": {"agree": 3, "disagree": 0}, "on_each_pair's_order": {"agree": 1, "disagree": 0, "too_close_to_tell": 2}, "mean_difference": 33.3, "mean_absolute_difference_as_percent_of_the_mean_size": 7.7, "mean_absolute_difference_in_changes_between_members_as_percent_of_their_mean_size": 100.0}, "optB88-vdW against rev-vdW-DF2": {"on_each_member's_sign": {"agree": 3, "disagree": 0}, "on_each_pair's_order": {"agree": 2, "disagree": 0, "too_close_to_tell": 1}, "mean_difference": 8.33, "mean_absolute_difference_as_percent_of_the_mean_size": 1.9, "mean_absolute_difference_in_changes_between_members_as_percent_of_their_mean_size": 33.3}, "RPBE against rev-vdW-DF2": {"on_each_member's_sign": {"agree": 2, "disagree": 0}, "on_each_pair's_order": {"agree": 0, "disagree": 0, "too_close_to_tell": 1}, "mean_difference": 0.0, "mean_absolute_difference_as_percent_of_the_mean_size": 5.7, "mean_absolute_difference_in_changes_between_members_as_percent_of_their_mean_size": 66.7}}}, {"quantity": "the lowest temperature at which one dose of the precursor by itself leaves a C atom a nm² in broken ligands, in K", "methods_and_checks": ["Our own mean-field simulations of thermal ALD on one face of the film, every 25 °C from 50 to 650 °C, with rate constants from plane-wave DFT: rev-vdW-DF2's structures and vibrations, and each functional's single points. Doses are 10 Pa of the precursor for 2 s and 100 Pa of each co-reactant for 10 s. optB88-vdW is close kin to rev-vdW-DF2, and RPBE has no dispersion, which can give a molecule a false barrier to landing. The model has only the film's own surface and buries free carbon only where a quantity says so, so it can miss the decomposition that ends a real window. It assumes that by-products never return, so that an uphill cycle can run, that a dose of Si or B limits itself, and that just one layer of a compound film can react in a cycle, and mixes freely. It also assumes that H and a co-reactant's own species don't crowd the precursor's, though in DFT's layers they do. Many windows rest on that, so a note gives rev-vdW-DF2's value with shared crowding where it differs. Each cycle has its own list of steps, whose choice can change a carbon-bearing precursor's growth hundreds of times, and decide whether there is any. A full layer can jam, since a step's products need their whole size in it, which can give a false lack of growth. Growth can be very sensitive to those sizes: making one residue 7% smaller cut one cycle's a hundredfold, and giving fragments that differ only in H their own sizes, in place of one, moved some onsets by over 200 K, in several functionals alike. Growth counts as the film's where it's near its composition, the precursor doesn't go on depositing with its residues, and no one foreign solid stays favoured, with over one atom a nm² of its foreign elements on the face, through all the doses (in unlimited growth, the precursor's) of the last cycle, or of most of the last ones where they swing. One usually is after some dose, so a real film may be impure. Growth doesn't count as self-limited where a longer dose of the precursor, or of a co-reactant with Al or Zn, was found to raise the deposit steeply, to several layers. All four functionals put every checked deposition from a halide, a carbonyl or RuO4 too far uphill, by about half of its enthalpy's mean size, so a lack of growth, or etching, may be false even where they agree. This model missed our pass mark against published processes (70% of each outcome right, and temperatures within 50 K, better than guessing their median and 75% in order). So did an earlier version, whose cases guided its changes. It ran at its own doses, on flat faces, and is fitted to no case, but wasn't built blind to any. Growth counted, self-limited or not, at any temperature that the paper tried, unless one foreign solid stayed favoured. The figures are rev-vdW-DF2's. Its new cases are too few for a pass. Of 6 processes that grew the metal, it grew it in 3, but all of those are just old cases with one more dose. In 6 that grew an oxide or a nitride, it grew no metal, but nothing else either. For 7 precursors, its temperatures of decomposition were a mean 219 K from the published ones (42% of the absolute temperature; +162 K with its sign), or 120 K (23%; +40 K) if their carbon can become graphite, against 85 K for guessing their median. Many of the published ones are only upper bounds, and one is disputed. On the old cases, which are no test of the changes, it grew the metal in 19 of the 24 that did (RPBE in 4, and rev-vdW-DF2 in 2 if every adsorbate crowds every other), and wrongly in 3 of the 11 that didn't. It was off by 78 K (16%; +58 K) in 18 lowest reported temperatures of growth, against 47 K for guessing, and by 267 K (50%; +255 K) in 8 of decomposition, or 126 K (24%; +37 K) with graphite, against 86 K. Temperatures outside 50 to 650 °C count as those ends, and without graphite 9 of the 15 precursors didn't decompose below 650 °C. Most of the processes that grew the metal burn the ligands of Ru, Rh or Ir, and none confirms the model's growth from a chloride, or of a silicide or an aluminide. The model also missed our pass mark on published processes for Co, Cu, Ni, Pt, W and four nitrides, with no silicide or aluminide among them. They were listed beforehand, but the model was then changed after runs on closely related cycles, and a few weren't calculated. In rev-vdW-DF2 it grew the metal in 13 of 15 that did (7 if every adsorbate crowds every other, and 4 in RPBE), though two of those were only a Cu precursor's own decomposition. The count stayed at 13 until more of nitrogen's steps were added, which made it 14, but that came after these results had been seen, so the gain is no test. It grew the metal in just 2 of 12 more that had been set aside as poorer tests. It grew a conducting nitride in 2 of 10 that did, and only from 450 °C. Of 28 that gave an oxide, another nitride or nothing, it wrongly grew the conductor in 11 (4 with that crowding), and nothing in 14. With O₂ or O₃ as the only co-reactant, all 12 processes of Co, Cu, Ni and W really gave oxides, but it gave the metal in 7. It was off by a mean 122 K (23% of the absolute temperature; +89 K with its sign) in 11 lowest reported temperatures of growth, most of all on the nitrides, against 79 K for guessing their median. In 11 temperatures of decomposition, many only bounds and none on Cu or Ni, it was off by 264 K (51%; +264 K), or 135 K (26%; +84 K) with graphite, against 66 K. Those figures count as 650 °C the 2 that didn't grow below that, and the 7 that didn't decompose (1 with graphite)."], "members": [{"member": "Rh(100)", "note": "Perhaps lower in rev-vdW-DF2, r²SCAN+rVV10 and optB88-vdW. As the precursor lands, a ligand already lets go of much of its hold on the metal, so its binding includes that, and its first barriers aren't those of the whole molecule. Whether a search finds such a form is partly chance, and can make similar precursors' binding differ by over 2 eV. The precursor's carbon has no sink in the model's main runs, so any that stays shuts the face, and limits the growth by assumption. A lack of deposition by the precursor alone, or a window's upper end, is therefore no sign that it's stable. In the other limit, if its carbon can also become graphite with no barrier, which may be too easy, the precursor alone first goes on depositing at 225 °C in rev-vdW-DF2. Only bare C atoms and chains become graphite, so any other fragments can jam the face, and delay that by over 100 K.", "rev-vdW-DF2": 323.0, "r²SCAN+rVV10": 323.0, "optB88-vdW": 323.0, "RPBE": 373.0}, {"member": "Rh(111)", "note": "None up to 923 K in RPBE. Perhaps lower in rev-vdW-DF2, r²SCAN+rVV10 and optB88-vdW. The precursor's carbon has no sink in the model's main runs, so any that stays shuts the face, and limits the growth by assumption. A lack of deposition by the precursor alone, or a window's upper end, is therefore no sign that it's stable. In the other limit, if its carbon can also become graphite with no barrier, which may be too easy, the precursor alone first goes on depositing at 350 °C in rev-vdW-DF2. Only bare C atoms and chains become graphite, so any other fragments can jam the face, and delay that by over 100 K.", "rev-vdW-DF2": 323.0, "r²SCAN+rVV10": 323.0, "optB88-vdW": 323.0}, {"member": "Rh(211)", "note": "Perhaps lower in rev-vdW-DF2, r²SCAN+rVV10, optB88-vdW and RPBE. In the model all sites are alike, and each fragment and top has the best place that was found, so on this face every site can act as the step's edge, and the terraces have no paths of their own. As the precursor lands, a ligand already lets go of much of its hold on the metal, so its binding includes that, and its first barriers aren't those of the whole molecule. Whether a search finds such a form is partly chance, and can make similar precursors' binding differ by over 2 eV. The precursor's carbon has no sink in the model's main runs, so any that stays shuts the face, and limits the growth by assumption. A lack of deposition by the precursor alone, or a window's upper end, is therefore no sign that it's stable. In the other limit, if its carbon can also become graphite with no barrier, which may be too easy, the precursor alone first goes on depositing at 325 °C in rev-vdW-DF2. Only bare C atoms and chains become graphite, so any other fragments can jam the face, and delay that by over 100 K.", "rev-vdW-DF2": 323.0, "r²SCAN+rVV10": 323.0, "optB88-vdW": 323.0, "RPBE": 323.0}], "agreement": {"margin": 25.0, "all methods but RPBE": {"on_each_member's_sign": {"agree": 3, "disagree": 0}, "on_each_pair's_order": {"agree": 0, "disagree": 0, "too_close_to_tell": 3}}, "all methods": {"on_each_member's_sign": {"agree": 3, "disagree": 0}, "on_each_pair's_order": {"agree": 0, "disagree": 0, "too_close_to_tell": 3}}, "r²SCAN+rVV10 against rev-vdW-DF2": {"on_each_member's_sign": {"agree": 3, "disagree": 0}, "on_each_pair's_order": {"agree": 0, "disagree": 0, "too_close_to_tell": 3}, "mean_difference": 0.0, "mean_absolute_difference_as_percent_of_the_mean_size": 0.0, "mean_absolute_difference_in_changes_between_members_as_percent_of_their_mean_size": null}, "optB88-vdW against rev-vdW-DF2": {"on_each_member's_sign": {"agree": 3, "disagree": 0}, "on_each_pair's_order": {"agree": 0, "disagree": 0, "too_close_to_tell": 3}, "mean_difference": 0.0, "mean_absolute_difference_as_percent_of_the_mean_size": 0.0, "mean_absolute_difference_in_changes_between_members_as_percent_of_their_mean_size": null}, "RPBE against rev-vdW-DF2": {"on_each_member's_sign": {"agree": 2, "disagree": 0}, "on_each_pair's_order": {"agree": 0, "disagree": 0, "too_close_to_tell": 1}, "mean_difference": 25.0, "mean_absolute_difference_as_percent_of_the_mean_size": 7.7, "mean_absolute_difference_in_changes_between_members_as_percent_of_their_mean_size": null}}}, {"quantity": "the lowest temperature at which the precursor by itself goes on depositing if its carbon can also become graphite with no barrier, in K", "methods_and_checks": ["Our own mean-field simulations of thermal ALD on one face of the film, every 25 °C from 50 to 650 °C, with rate constants from plane-wave DFT: rev-vdW-DF2's structures and vibrations, and each functional's single points. Doses are 10 Pa of the precursor for 2 s and 100 Pa of each co-reactant for 10 s. optB88-vdW is close kin to rev-vdW-DF2, and RPBE has no dispersion, which can give a molecule a false barrier to landing. The model has only the film's own surface and buries free carbon only where a quantity says so, so it can miss the decomposition that ends a real window. It assumes that by-products never return, so that an uphill cycle can run, that a dose of Si or B limits itself, and that just one layer of a compound film can react in a cycle, and mixes freely. It also assumes that H and a co-reactant's own species don't crowd the precursor's, though in DFT's layers they do. Many windows rest on that, so a note gives rev-vdW-DF2's value with shared crowding where it differs. Each cycle has its own list of steps, whose choice can change a carbon-bearing precursor's growth hundreds of times, and decide whether there is any. A full layer can jam, since a step's products need their whole size in it, which can give a false lack of growth. Growth can be very sensitive to those sizes: making one residue 7% smaller cut one cycle's a hundredfold, and giving fragments that differ only in H their own sizes, in place of one, moved some onsets by over 200 K, in several functionals alike. Growth counts as the film's where it's near its composition, the precursor doesn't go on depositing with its residues, and no one foreign solid stays favoured, with over one atom a nm² of its foreign elements on the face, through all the doses (in unlimited growth, the precursor's) of the last cycle, or of most of the last ones where they swing. One usually is after some dose, so a real film may be impure. Growth doesn't count as self-limited where a longer dose of the precursor, or of a co-reactant with Al or Zn, was found to raise the deposit steeply, to several layers. All four functionals put every checked deposition from a halide, a carbonyl or RuO4 too far uphill, by about half of its enthalpy's mean size, so a lack of growth, or etching, may be false even where they agree. This model missed our pass mark against published processes (70% of each outcome right, and temperatures within 50 K, better than guessing their median and 75% in order). So did an earlier version, whose cases guided its changes. It ran at its own doses, on flat faces, and is fitted to no case, but wasn't built blind to any. Growth counted, self-limited or not, at any temperature that the paper tried, unless one foreign solid stayed favoured. The figures are rev-vdW-DF2's. Its new cases are too few for a pass. Of 6 processes that grew the metal, it grew it in 3, but all of those are just old cases with one more dose. In 6 that grew an oxide or a nitride, it grew no metal, but nothing else either. For 7 precursors, its temperatures of decomposition were a mean 219 K from the published ones (42% of the absolute temperature; +162 K with its sign), or 120 K (23%; +40 K) if their carbon can become graphite, against 85 K for guessing their median. Many of the published ones are only upper bounds, and one is disputed. On the old cases, which are no test of the changes, it grew the metal in 19 of the 24 that did (RPBE in 4, and rev-vdW-DF2 in 2 if every adsorbate crowds every other), and wrongly in 3 of the 11 that didn't. It was off by 78 K (16%; +58 K) in 18 lowest reported temperatures of growth, against 47 K for guessing, and by 267 K (50%; +255 K) in 8 of decomposition, or 126 K (24%; +37 K) with graphite, against 86 K. Temperatures outside 50 to 650 °C count as those ends, and without graphite 9 of the 15 precursors didn't decompose below 650 °C. Most of the processes that grew the metal burn the ligands of Ru, Rh or Ir, and none confirms the model's growth from a chloride, or of a silicide or an aluminide. The model also missed our pass mark on published processes for Co, Cu, Ni, Pt, W and four nitrides, with no silicide or aluminide among them. They were listed beforehand, but the model was then changed after runs on closely related cycles, and a few weren't calculated. In rev-vdW-DF2 it grew the metal in 13 of 15 that did (7 if every adsorbate crowds every other, and 4 in RPBE), though two of those were only a Cu precursor's own decomposition. The count stayed at 13 until more of nitrogen's steps were added, which made it 14, but that came after these results had been seen, so the gain is no test. It grew the metal in just 2 of 12 more that had been set aside as poorer tests. It grew a conducting nitride in 2 of 10 that did, and only from 450 °C. Of 28 that gave an oxide, another nitride or nothing, it wrongly grew the conductor in 11 (4 with that crowding), and nothing in 14. With O₂ or O₃ as the only co-reactant, all 12 processes of Co, Cu, Ni and W really gave oxides, but it gave the metal in 7. It was off by a mean 122 K (23% of the absolute temperature; +89 K with its sign) in 11 lowest reported temperatures of growth, most of all on the nitrides, against 79 K for guessing their median. In 11 temperatures of decomposition, many only bounds and none on Cu or Ni, it was off by 264 K (51%; +264 K), or 135 K (26%; +84 K) with graphite, against 66 K. Those figures count as 650 °C the 2 that didn't grow below that, and the 7 that didn't decompose (1 with graphite)."], "members": [{"member": "Rh(100)", "note": "With shared crowding, 473 K. As the precursor lands, a ligand already lets go of much of its hold on the metal, so its binding includes that, and its first barriers aren't those of the whole molecule. Whether a search finds such a form is partly chance, and can make similar precursors' binding differ by over 2 eV. The precursor's carbon has no sink in the model's main runs, so any that stays shuts the face, and limits the growth by assumption. A lack of deposition by the precursor alone, or a window's upper end, is therefore no sign that it's stable. In the other limit, if its carbon can also become graphite with no barrier, which may be too easy, the precursor alone first goes on depositing at 225 °C in rev-vdW-DF2. Only bare C atoms and chains become graphite, so any other fragments can jam the face, and delay that by over 100 K.", "rev-vdW-DF2": 498.0, "r²SCAN+rVV10": 523.0, "optB88-vdW": 448.0, "RPBE": 473.0}, {"member": "Rh(111)", "note": "No temperature can be given in RPBE. The precursor's carbon has no sink in the model's main runs, so any that stays shuts the face, and limits the growth by assumption. A lack of deposition by the precursor alone, or a window's upper end, is therefore no sign that it's stable. In the other limit, if its carbon can also become graphite with no barrier, which may be too easy, the precursor alone first goes on depositing at 350 °C in rev-vdW-DF2. Only bare C atoms and chains become graphite, so any other fragments can jam the face, and delay that by over 100 K.", "rev-vdW-DF2": 623.0, "r²SCAN+rVV10": 648.0, "optB88-vdW": 648.0}, {"member": "Rh(211)", "note": "With shared crowding, 473 K. In the model all sites are alike, and each fragment and top has the best place that was found, so on this face every site can act as the step's edge, and the terraces have no paths of their own. As the precursor lands, a ligand already lets go of much of its hold on the metal, so its binding includes that, and its first barriers aren't those of the whole molecule. Whether a search finds such a form is partly chance, and can make similar precursors' binding differ by over 2 eV. The precursor's carbon has no sink in the model's main runs, so any that stays shuts the face, and limits the growth by assumption. A lack of deposition by the precursor alone, or a window's upper end, is therefore no sign that it's stable. In the other limit, if its carbon can also become graphite with no barrier, which may be too easy, the precursor alone first goes on depositing at 325 °C in rev-vdW-DF2. Only bare C atoms and chains become graphite, so any other fragments can jam the face, and delay that by over 100 K.", "rev-vdW-DF2": 598.0, "r²SCAN+rVV10": 648.0, "optB88-vdW": 623.0, "RPBE": 448.0}], "agreement": {"margin": 25.0, "all methods but RPBE": {"on_each_member's_sign": {"agree": 3, "disagree": 0}, "on_each_pair's_order": {"agree": 2, "disagree": 0, "too_close_to_tell": 1}}, "all methods": {"on_each_member's_sign": {"agree": 3, "disagree": 0}, "on_each_pair's_order": {"agree": 1, "disagree": 0, "too_close_to_tell": 2}}, "r²SCAN+rVV10 against rev-vdW-DF2": {"on_each_member's_sign": {"agree": 3, "disagree": 0}, "on_each_pair's_order": {"agree": 2, "disagree": 0, "too_close_to_tell": 1}, "mean_difference": 33.3, "mean_absolute_difference_as_percent_of_the_mean_size": 5.8, "mean_absolute_difference_in_changes_between_members_as_percent_of_their_mean_size": 20.0}, "optB88-vdW against rev-vdW-DF2": {"on_each_member's_sign": {"agree": 3, "disagree": 0}, "on_each_pair's_order": {"agree": 2, "disagree": 0, "too_close_to_tell": 1}, "mean_difference": 0.0, "mean_absolute_difference_as_percent_of_the_mean_size": 5.8, "mean_absolute_difference_in_changes_between_members_as_percent_of_their_mean_size": 60.0}, "RPBE against rev-vdW-DF2": {"on_each_member's_sign": {"agree": 2, "disagree": 0}, "on_each_pair's_order": {"agree": 0, "disagree": 0, "too_close_to_tell": 1}, "mean_difference": -87.5, "mean_absolute_difference_as_percent_of_the_mean_size": 16.0, "mean_absolute_difference_in_changes_between_members_as_percent_of_their_mean_size": 125.0}}}, {"quantity": "the width of the film's window of self-limited growth up to 400 °C, in K (25 for each temperature in it)", "methods_and_checks": ["Our own mean-field simulations of thermal ALD on one face of the film, every 25 °C from 50 to 650 °C, with rate constants from plane-wave DFT: rev-vdW-DF2's structures and vibrations, and each functional's single points. Doses are 10 Pa of the precursor for 2 s and 100 Pa of each co-reactant for 10 s. optB88-vdW is close kin to rev-vdW-DF2, and RPBE has no dispersion, which can give a molecule a false barrier to landing. The model has only the film's own surface and buries free carbon only where a quantity says so, so it can miss the decomposition that ends a real window. It assumes that by-products never return, so that an uphill cycle can run, that a dose of Si or B limits itself, and that just one layer of a compound film can react in a cycle, and mixes freely. It also assumes that H and a co-reactant's own species don't crowd the precursor's, though in DFT's layers they do. Many windows rest on that, so a note gives rev-vdW-DF2's value with shared crowding where it differs. Each cycle has its own list of steps, whose choice can change a carbon-bearing precursor's growth hundreds of times, and decide whether there is any. A full layer can jam, since a step's products need their whole size in it, which can give a false lack of growth. Growth can be very sensitive to those sizes: making one residue 7% smaller cut one cycle's a hundredfold, and giving fragments that differ only in H their own sizes, in place of one, moved some onsets by over 200 K, in several functionals alike. Growth counts as the film's where it's near its composition, the precursor doesn't go on depositing with its residues, and no one foreign solid stays favoured, with over one atom a nm² of its foreign elements on the face, through all the doses (in unlimited growth, the precursor's) of the last cycle, or of most of the last ones where they swing. One usually is after some dose, so a real film may be impure. Growth doesn't count as self-limited where a longer dose of the precursor, or of a co-reactant with Al or Zn, was found to raise the deposit steeply, to several layers. All four functionals put every checked deposition from a halide, a carbonyl or RuO4 too far uphill, by about half of its enthalpy's mean size, so a lack of growth, or etching, may be false even where they agree. This model missed our pass mark against published processes (70% of each outcome right, and temperatures within 50 K, better than guessing their median and 75% in order). So did an earlier version, whose cases guided its changes. It ran at its own doses, on flat faces, and is fitted to no case, but wasn't built blind to any. Growth counted, self-limited or not, at any temperature that the paper tried, unless one foreign solid stayed favoured. The figures are rev-vdW-DF2's. Its new cases are too few for a pass. Of 6 processes that grew the metal, it grew it in 3, but all of those are just old cases with one more dose. In 6 that grew an oxide or a nitride, it grew no metal, but nothing else either. For 7 precursors, its temperatures of decomposition were a mean 219 K from the published ones (42% of the absolute temperature; +162 K with its sign), or 120 K (23%; +40 K) if their carbon can become graphite, against 85 K for guessing their median. Many of the published ones are only upper bounds, and one is disputed. On the old cases, which are no test of the changes, it grew the metal in 19 of the 24 that did (RPBE in 4, and rev-vdW-DF2 in 2 if every adsorbate crowds every other), and wrongly in 3 of the 11 that didn't. It was off by 78 K (16%; +58 K) in 18 lowest reported temperatures of growth, against 47 K for guessing, and by 267 K (50%; +255 K) in 8 of decomposition, or 126 K (24%; +37 K) with graphite, against 86 K. Temperatures outside 50 to 650 °C count as those ends, and without graphite 9 of the 15 precursors didn't decompose below 650 °C. Most of the processes that grew the metal burn the ligands of Ru, Rh or Ir, and none confirms the model's growth from a chloride, or of a silicide or an aluminide. The model also missed our pass mark on published processes for Co, Cu, Ni, Pt, W and four nitrides, with no silicide or aluminide among them. They were listed beforehand, but the model was then changed after runs on closely related cycles, and a few weren't calculated. In rev-vdW-DF2 it grew the metal in 13 of 15 that did (7 if every adsorbate crowds every other, and 4 in RPBE), though two of those were only a Cu precursor's own decomposition. The count stayed at 13 until more of nitrogen's steps were added, which made it 14, but that came after these results had been seen, so the gain is no test. It grew the metal in just 2 of 12 more that had been set aside as poorer tests. It grew a conducting nitride in 2 of 10 that did, and only from 450 °C. Of 28 that gave an oxide, another nitride or nothing, it wrongly grew the conductor in 11 (4 with that crowding), and nothing in 14. With O₂ or O₃ as the only co-reactant, all 12 processes of Co, Cu, Ni and W really gave oxides, but it gave the metal in 7. It was off by a mean 122 K (23% of the absolute temperature; +89 K with its sign) in 11 lowest reported temperatures of growth, most of all on the nitrides, against 79 K for guessing their median. In 11 temperatures of decomposition, many only bounds and none on Cu or Ni, it was off by 264 K (51%; +264 K), or 135 K (26%; +84 K) with graphite, against 66 K. Those figures count as 650 °C the 2 that didn't grow below that, and the 7 that didn't decompose (1 with graphite)."], "members": [{"member": "Rh(100)", "note": "With shared crowding, 50 K. The precursor's own deposition leaves 125 K of rev-vdW-DF2's window if its carbon can also become graphite with no barrier. At 275 °C rev-vdW-DF2 favours solid C after Rh(C2H4)2Cp, by 0.68 eV an atom; and RhO2 after O2, by 0.46 eV an atom. The model keeps such atoms on top, for another dose to remove, so a real film may be less pure, or that solid. As the precursor lands, a ligand already lets go of much of its hold on the metal, so its binding includes that, and its first barriers aren't those of the whole molecule. Whether a search finds such a form is partly chance, and can make similar precursors' binding differ by over 2 eV. The precursor's carbon has no sink in the model's main runs, so any that stays shuts the face, and limits the growth by assumption. A lack of deposition by the precursor alone, or a window's upper end, is therefore no sign that it's stable. In the other limit, if its carbon can also become graphite with no barrier, which may be too easy, the precursor alone first goes on depositing at 225 °C in rev-vdW-DF2. Only bare C atoms and chains become graphite, so any other fragments can jam the face, and delay that by over 100 K. RhO2 leaves as fast as its vapour pressure in the model allows at 350 to 425 °C in RPBE. That rate is an upper bound, and the pressure can be several powers of ten off, so any etching, onset or end of growth there is unsure. Near or below the simulated amounts of O*, DFT's layers rebuild the face or react, so their saturation is unsure, and a real face may go on reacting.", "rev-vdW-DF2": 300.0, "r²SCAN+rVV10": 275.0, "optB88-vdW": 275.0, "RPBE": 250.0}, {"member": "Rh(111)", "note": "With shared crowding, 25 K. The precursor's own deposition leaves 225 K of rev-vdW-DF2's window if its carbon can also become graphite with no barrier. At 275 °C rev-vdW-DF2 favours solid C after Rh(C2H4)2Cp, by 0.69 eV an atom; and RhO2 after O2, by 0.39 eV an atom. The model keeps such atoms on top, for another dose to remove, so a real film may be less pure, or that solid. The precursor's carbon has no sink in the model's main runs, so any that stays shuts the face, and limits the growth by assumption. A lack of deposition by the precursor alone, or a window's upper end, is therefore no sign that it's stable. In the other limit, if its carbon can also become graphite with no barrier, which may be too easy, the precursor alone first goes on depositing at 350 °C in rev-vdW-DF2. Only bare C atoms and chains become graphite, so any other fragments can jam the face, and delay that by over 100 K. RhO2 leaves as fast as its vapour pressure in the model allows at 350 to 400 °C in RPBE. That rate is an upper bound, and the pressure can be several powers of ten off, so any etching, onset or end of growth there is unsure. Up to 400 °C the film is etched as RhO2 in only some functionals (375 to 400 °C in RPBE), so that may be their error. At 375 °C that gas's vapour pressure is about 1e-17 Pa in rev-vdW-DF2, 1e-23 Pa in r²SCAN+rVV10, 1e-18 Pa in optB88-vdW and 1e-5 Pa in RPBE.", "rev-vdW-DF2": 275.0, "r²SCAN+rVV10": 200.0, "optB88-vdW": 275.0, "RPBE": 0.0}, {"member": "Rh(211)", "note": "With shared crowding, 25 K. The precursor's own deposition leaves 125 K of rev-vdW-DF2's window if its carbon can also become graphite with no barrier. At 300 °C rev-vdW-DF2 favours solid C after Rh(C2H4)2Cp, by 0.97 eV an atom; and RhO2 after O2, by 0.44 eV an atom. The model keeps such atoms on top, for another dose to remove, so a real film may be less pure, or that solid. In the model all sites are alike, and each fragment and top has the best place that was found, so on this face every site can act as the step's edge, and the terraces have no paths of their own. As the precursor lands, a ligand already lets go of much of its hold on the metal, so its binding includes that, and its first barriers aren't those of the whole molecule. Whether a search finds such a form is partly chance, and can make similar precursors' binding differ by over 2 eV. The precursor's carbon has no sink in the model's main runs, so any that stays shuts the face, and limits the growth by assumption. A lack of deposition by the precursor alone, or a window's upper end, is therefore no sign that it's stable. In the other limit, if its carbon can also become graphite with no barrier, which may be too easy, the precursor alone first goes on depositing at 325 °C in rev-vdW-DF2. Only bare C atoms and chains become graphite, so any other fragments can jam the face, and delay that by over 100 K. RhO2 leaves as fast as its vapour pressure in the model allows at 350 to 425 °C in RPBE. That rate is an upper bound, and the pressure can be several powers of ten off, so any etching, onset or end of growth there is unsure. At 200 °C in r²SCAN+rVV10; 175 °C in optB88-vdW the cycles don't settle, but swing, and their mean is given. Such swings need the model's uniform layer, and may not be real. Up to 400 °C the film is etched as RhO2 in only some functionals (400 °C in RPBE), so that may be their error. At 400 °C that gas's vapour pressure is about 1e-16 Pa in rev-vdW-DF2, 1e-21 Pa in r²SCAN+rVV10, 1e-17 Pa in optB88-vdW and 1e-4 Pa in RPBE. In rev-vdW-DF2 at 75 and 325 to 650 °C the cycles leave over 1.5 units of adsorbed oxide on each nm². It's crowded by its footprint, a rough rule on which the growth can depend strongly. Near or below the simulated amounts of O*, DFT's layers rebuild the face or react, so their saturation is unsure, and a real face may go on reacting.", "rev-vdW-DF2": 225.0, "r²SCAN+rVV10": 225.0, "optB88-vdW": 225.0, "RPBE": 225.0}], "agreement": {"margin": 25.0, "all methods but RPBE": {"on_each_member's_sign": {"agree": 3, "disagree": 0}, "on_each_pair's_order": {"agree": 1, "disagree": 0, "too_close_to_tell": 2}}, "all methods": {"on_each_member's_sign": {"agree": 2, "disagree": 0, "too_close_to_tell": 1}, "on_each_pair's_order": {"agree": 0, "disagree": 1, "too_close_to_tell": 2}}, "r²SCAN+rVV10 against rev-vdW-DF2": {"on_each_member's_sign": {"agree": 3, "disagree": 0}, "on_each_pair's_order": {"agree": 1, "disagree": 0, "too_close_to_tell": 2}, "mean_difference": -33.3, "mean_absolute_difference_as_percent_of_the_mean_size": 12.5, "mean_absolute_difference_in_changes_between_members_as_percent_of_their_mean_size": 100.0}, "optB88-vdW against rev-vdW-DF2": {"on_each_member's_sign": {"agree": 3, "disagree": 0}, "on_each_pair's_order": {"agree": 2, "disagree": 0, "too_close_to_tell": 1}, "mean_difference": -8.33, "mean_absolute_difference_as_percent_of_the_mean_size": 3.1, "mean_absolute_difference_in_changes_between_members_as_percent_of_their_mean_size": 33.3}, "RPBE against rev-vdW-DF2": {"on_each_member's_sign": {"agree": 2, "disagree": 0, "too_close_to_tell": 1}, "on_each_pair's_order": {"agree": 0, "disagree": 1, "too_close_to_tell": 2}, "mean_difference": -108.0, "mean_absolute_difference_as_percent_of_the_mean_size": 40.6, "mean_absolute_difference_in_changes_between_members_as_percent_of_their_mean_size": 366.7}}}]}